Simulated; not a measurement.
{"material": "amorphous Si₉₃Mg₇ oxynitride with 24% N", "family": "silicate, aluminate and oxynitride glasses", "design": {"Al": 0, "Mg": 7, "Sr": 0, "La": 0, "Y": 0, "Sc": 0, "Ta": 0, "Ti": 0, "nitrogen": 24}, "nominal_atomic_percent": {"Si": 34.15, "Mg": 2.57, "O": 48.09, "N": 15.19}, "method": "One small cell of this glass, which a learned potential quenched from the melt. r²SCAN in the DFT code relaxed the atoms without spin, in a cell whose volume the potential had set, and HSE06 was run on the result. A gap lies between a cell's highest filled and lowest empty levels at Γ, so tail and defect states count. The formation energy is from the elements' crystals and O₂ and N₂ molecules, with no correction. The quench is many orders of magnitude faster than any real melt's, and the glass has no hydrogen or pores, so a deposited film may be denser or lighter. This composition may crystallise, unmix or lose nitrogen when it is really melted.", "check_against_measurements": "None of these values has been checked against measurements.", "atoms_in_the_cell": {"Mg": 2, "N": 12, "O": 38, "Si": 27}, "shows_crystalline_order": false, "formation_energy_ev_per_atom": -2.404, "r2scan_gap_ev": 3.959, "hse06_gap_ev": 5.062, "relaxation": {"converged": true, "steps": 5, "energy_change_ev": -0.091, "largest_force_left_ev_per_angstrom": 0.029}, "structure_from_the_learned_potential": {"cubic_cell_side_angstrom": 10.141, "positions_angstrom": {"Mg": [[2.842, 6.277, 0.874], [5.983, 5.206, 0.063]], "N": [[9.804, 4.692, 8.623], [4.297, 7.915, 0.045], [4.112, 4.491, 0.52], [4.039, 6.552, 7.463], [1.925, 1.289, 5.028], [8.935, 5.646, 0.632], [3.11, 6.609, 4.895], [9.158, 1.162, 5.35], [5.1, 3.902, 8.11], [8.873, 0.611, 2.328], [2.87, 2.554, 2.363], [6.486, 6.699, 1.237]], "O": [[0.615, 6.281, 3.977], [8.43, 6.91, 5.186], [4.504, 1.608, 4.423], [2.372, 3.791, 8.445], [6.908, 2.619, 4.699], [7.428, 5.48, 3.378], [6.37, 9.365, 1.406], [2.048, 9.247, 9.219], [6.111, 6.421, 8.574], [3.334, 0.043, 1.219], [5.462, 8.976, 7.984], [7.366, 9.774, 3.905], [4.044, 0.749, 6.836], [5.943, 1.413, 8.657], [7.27, 3.745, 9.559], [1.541, 6.069, 9.714], [9.97, 7.751, 8.725], [3.789, 9.218, 4.851], [4.431, 7.893, 2.665], [1.509, 5.395, 6.712], [2.85, 5.296, 2.581], [3.486, 2.076, 9.869], [9.212, 2.85, 0.714], [5.795, 7.333, 4.701], [0.553, 2.759, 6.913], [1.986, 4.011, 4.505], [6.368, 5.321, 6.062], [7.635, 2.772, 7.18], [8.864, 7.468, 2.593], [5.075, 3.824, 3.104], [9.967, 8.923, 4.356], [1.959, 7.919, 1.463], [1.066, 1.271, 0.859], [6.671, 0.514, 6.356], [0.343, 2.525, 3.074], [0.554, 0.047, 7.306], [6.243, 1.592, 2.384], [1.792, 7.981, 6.929]], "Si": [[5.473, 7.983, 1.401], [9.926, 1.801, 1.719], [6.986, 6.225, 4.798], [5.392, 5.457, 7.366], [8.863, 4.135, 9.946], [7.63, 1.76, 5.886], [8.977, 0.047, 4.029], [3.725, 3.58, 9.264], [3.531, 0.63, 5.278], [2.681, 1.498, 1.021], [1.0, 4.146, 7.664], [0.55, 1.283, 6.2], [1.817, 2.554, 3.78], [4.879, 7.603, 8.587], [7.925, 6.303, 1.947], [0.984, 8.788, 8.079], [5.681, 2.411, 3.671], [9.549, 7.365, 4.064], [5.498, 0.36, 7.47], [4.272, 7.764, 4.276], [2.075, 5.573, 4.018], [3.789, 3.984, 2.111], [2.777, 8.84, 0.484], [6.506, 2.908, 8.339], [7.163, 0.244, 2.373], [2.581, 6.625, 6.556], [10.132, 6.248, 9.502]]}}, "structure_relaxed_by_dft": {"cubic_cell_side_angstrom": 10.141, "positions_angstrom": {"Mg": [[2.814, 6.291, 0.882], [5.988, 5.216, 0.051]], "N": [[9.817, 4.698, 8.622], [4.283, 7.887, 0.07], [4.109, 4.501, 0.509], [4.025, 6.554, 7.482], [1.925, 1.287, 5.03], [8.94, 5.648, 0.626], [3.116, 6.604, 4.908], [9.154, 1.147, 5.358], [5.11, 3.916, 8.117], [8.858, 0.618, 2.337], [2.86, 2.561, 2.346], [6.48, 6.67, 1.267]], "O": [[0.625, 6.286, 3.96], [8.449, 6.944, 5.182], [4.499, 1.581, 4.4], [2.377, 3.815, 8.436], [6.894, 2.594, 4.686], [7.445, 5.488, 3.396], [6.37, 9.337, 1.423], [2.06, 9.215, 9.222], [6.111, 6.434, 8.575], [3.338, 0.042, 1.209], [5.42, 8.989, 7.998], [7.354, 9.773, 3.909], [4.034, 0.763, 6.841], [5.942, 1.42, 8.66], [7.278, 3.739, 9.552], [1.558, 6.118, 9.676], [9.96, 7.761, 8.715], [3.824, 9.213, 4.879], [4.435, 7.888, 2.682], [1.499, 5.399, 6.699], [2.861, 5.306, 2.589], [3.469, 2.077, 9.847], [9.233, 2.855, 0.712], [5.812, 7.344, 4.718], [0.569, 2.752, 6.916], [1.972, 4.003, 4.491], [6.383, 5.337, 6.075], [7.629, 2.771, 7.162], [8.86, 7.474, 2.585], [5.081, 3.818, 3.096], [9.966, 8.934, 4.336], [1.95, 7.929, 1.485], [1.07, 1.253, 0.861], [6.643, 0.524, 6.357], [0.344, 2.496, 3.079], [0.567, 0.048, 7.318], [6.228, 1.576, 2.368], [1.794, 7.989, 6.922]], "Si": [[5.469, 7.959, 1.407], [9.929, 1.79, 1.712], [7.012, 6.242, 4.808], [5.391, 5.476, 7.366], [8.881, 4.139, 9.943], [7.615, 1.748, 5.875], [8.96, 0.04, 4.024], [3.717, 3.58, 9.26], [3.535, 0.624, 5.282], [2.682, 1.491, 1.003], [1.001, 4.151, 7.662], [0.553, 1.272, 6.209], [1.815, 2.548, 3.767], [4.871, 7.605, 8.613], [7.935, 6.299, 1.955], [0.988, 8.781, 8.087], [5.67, 2.397, 3.65], [9.563, 7.378, 4.043], [5.484, 0.367, 7.476], [4.292, 7.766, 4.29], [2.079, 5.572, 4.024], [3.787, 3.988, 2.102], [2.768, 8.829, 0.506], [6.514, 2.907, 8.33], [7.151, 0.231, 2.375], [2.575, 6.63, 6.566], [0.005, 6.261, 9.484]]}}, "run_times": ["a learned potential's quench at 7 K/ps in LAMMPS, 4 melts to a run, 4 runs (397 to 403 atoms): 3,642 to 3,719 s each on 4 vCPUs (AMD EPYC).", "a learned potential's quench of 6 small cells in LAMMPS (79 atoms): 256 s on 4 vCPUs (AMD EPYC).", "r²SCAN relaxation, 6 runs (79 atoms): 18 to 64 s each on 16 vCPUs (AMD EPYC, Intel Xeon).", "r²SCAN single point, 6 runs (79 atoms): 6 to 10 s each on 16 vCPUs (AMD EPYC).", "HSE06 single point, 6 runs (79 atoms): 22 to 113 s each on 16 vCPUs (AMD EPYC, Intel Xeon)."]}